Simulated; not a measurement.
{"material": "F-43m SiC(111)B on P6₃/mmc Sc₂O₂S(0001)", "family": "junctions of semiconductors and insulators", "design": {"substrate": "Sc2O2S", "film": "SiC", "fit": 1}, "method": "One abrupt interface between two stoichiometric slabs in vacuum, at 0 K, with the film strained to the substrate. Indices are on the axes of each space group's standard setting. Each crystal was relaxed beforehand in r²SCAN+rVV10 in VASP. The learned potential PET-MAD ranked its faces and endings, and with D3 chose the arrangement, and but for magnetic metals and some other magnets set the film's thinning and inner displacements and each slab's far face, which DFT holds as they are. r²SCAN+rVV10 in our DFT code (PAW, 480 eV, dipole correction) relaxed up to 6 Å on each side of the interface, and the same atoms of each slab alone, for up to three pairs of endings. The values are those of the pair with the highest work of separation less the cost of its two cuts, which is the potential's less what the bare slabs gain in DFT. Band edges are those of the unstrained bulk crystals in HSE06, plus any spin–orbit shift from r²SCAN in VASP, lined up by the atoms' potentials in each slab's middle, and followed to the interface along any field there.", "check_against_measurements": {"summary": "The valence offsets were compared with published measurements on 103 pairs, whatever face was measured, and the conduction offsets on 40, many of them derived from measured gaps. They were 0.91 and 0.93 eV off (root mean square). Half of the valence offsets were within 0.38 eV, but 19 missed by over 1 eV, and the worst by 3.9 eV. Sorted afterwards, those with a face that is said to be made neutral by a partly filled plane, or with a warning of a field, did no better than predicting no change, and those with a gap of over 6 eV were about 1.2 eV off. The work and the dipole are unchecked. About a fifth of the library was added after this comparison: most of its magnets, ordered alloys and semimetals, every crystal of over 24 atoms, and those with Pr, Nd or a noble gas.", "properties": {"valence offset": {"bar": "missed, with a mean error in a change of 0.92 eV, against a bar of 0.35 and 1.76 for predicting no change", "least_change_taken_as_resolved": "0.95 eV"}, "conduction offset": {"bar": "missed, with a mean error in a change of 0.70 eV, against a bar of 0.35 and 1.42 for predicting no change", "least_change_taken_as_resolved": "0.95 eV"}}}, "known_limit": "Our DFT code often warns that a k-mesh, which is shifted off Γ, lacks the crystal's symmetry. For 107 bulk crystals with that warning, the HSE06 gaps were within 0.1 eV of VASP's. Its effect on the slabs is untested.", "warnings": ["Nothing tests how far the two crystals would react in time, or whether this interface could be grown. Other faces, endings or oxygen contents can give very different values."], "caution": "Some of these results are doubtful; see the notes after them.", "substrate": {"formula": "Sc2O2S", "space_group": "P6_3/mmc", "lattice_lengths_A": [3.527, 3.527, 12.538], "face": "(0001)", "cells_in_the_ending": 1, "outer_planes_before_relaxing": "O, Sc at 0.5 Å, S at 2.3 Å", "on_the_relaxed_bare_face": "each element's outermost atom lies at a depth of 0.0 Å for O, 0.6 Å for Sc and 2.4 Å for S", "hse06_gap_eV": 3.24, "r2scan_rvv10_gap_without_spin_orbit_coupling_eV": 2.39, "spin_orbit_coupling_included": false, "bare_ionisation_energy_eV": 5.94, "bare_electron_affinity_eV": 2.7}, "film": {"formula": "SiC", "space_group": "F-43m", "lattice_lengths_A": [4.35, 4.35, 4.35], "face": "(111)B", "cells_in_the_ending": 4, "outer_planes_before_relaxing": "Si, C₄ at 1.9 Å, Si₄ at 2.5 Å", "on_the_relaxed_bare_face": "each element's outermost atom lies at a depth of 0.0 Å for Si and 0.9 Å for C", "note": "The lattice lengths are the unstrained crystal's, and the bare levels the strained film's.", "hse06_gap_eV": 2.22, "r2scan_rvv10_gap_without_spin_orbit_coupling_eV": 1.68, "spin_orbit_coupling_included": false, "bare_ionisation_energy_eV": 5.79, "bare_electron_affinity_eV": 3.57}, "fit": "4 cells of SiC(111)B on 3 of Sc₂O₂S(0001), with [1-10] along [1-100], in 32.3 Å² and 117 atoms; the film is strained by −0.7% and −0.7% in the plane and +0.2% along its normal", "values": {"valence_offset_eV": 1.83, "conduction_offset_eV": 0.81, "work_of_separation_J_per_m2": 1.29, "shortest_distance_across_A": 1.7, "interface_dipole_eV": 1.68, "alignment": "staggered (type II), with the lower conduction edge in Sc₂O₂S and the higher valence edge in SiC"}, "standard_errors": {"work_of_separation_J_per_m2": 0.1, "valence_offset_eV": 0.95, "conduction_offset_eV": 0.95, "interface_dipole_eV": 0.09, "shortest_distance_across_A": 0.1}, "definitions": {"valence_offset_eV": "The film's valence edge less the substrate's.", "conduction_offset_eV": "The film's conduction edge less the substrate's.", "work_of_separation_J_per_m2": "The energy to part the interface into two relaxed slabs, with the film still strained.", "shortest_distance_across_A": "The shortest distance between an atom of the substrate and one of the film.", "interface_dipole_eV": "How far joining raises the film's levels against the substrate's, from where a common vacuum level puts them.", "standard_errors": "Rough allowances for tied endings, a field in a slab, charge in r²SCAN's bands or a semimetal's gap on the k-mesh. They aren't statistical, and leave out the method's own error."}, "search": ["the learned potential PET-MAD, with D3's dispersion, relaxed 32 placings of 2 pairs of endings, and has a work of separation of 1.52 J/m² for this one", "Sc₂O₂S ends, before relaxing and in one cell of its face, in O, Sc at 0.5 Å, S at 2.3 Å", "SiC(111)B is made neutral by a partly filled outer plane, and ends, before relaxing and in 4 cells of its face, in Si, C₄ at 1.9 Å, Si₄ at 2.5 Å"], "other_endings": ["in the same DFT with SiC ending in C₃, Si₄ at 0.6 Å, C₄ at 2.5 Å, which ranks 0.02 J/m² behind: valence offset −0.06 eV, conduction offset −1.07 eV, dipole +1.63 eV and work of separation 1.48 J/m², with a bare ionisation energy of 7.63 eV for SiC and C–O nearest across (its joined cell's furthest atom, of O, moved 0.38 Å; less sure, for a field in a slab and states deep in a bare slab's gap)", "another pair of endings ties with the first, in this ranking or in the potential's alone, so its values could have come first"], "bonding": "shortest distance across 1.70 Å (Si–O, the film's atom first); contacts within 1.17 times their covalent radii and 0.7 Å of both atoms' shortest: Si–O 3.1 per nm² at 1.70 Å", "structure": {"cell_A": [[0.0, 6.11, 0.0], [-5.291, -3.055, 0.0], [0.0, 0.0, 53.76]], "symbols": "O Sc S Sc O O Sc S Sc O O Sc S Sc O O Sc S Sc O O Sc S Sc O O Sc S Sc O O Sc S Sc O O Sc S Sc O O Sc S Sc O Si Si Si C C C C Si Si Si Si C C C C Si Si Si Si C C C C Si Si Si Si C C C C Si Si Si Si C C C C Si Si Si Si C C C C Si Si Si Si C C C C Si Si Si Si C C C C Si Si Si Si C C C C Si", "substrate_atoms": 45, "positions_from_the_learned_potential_A": [[-3.53, 2.04, 6.68], [-1.77, 1.02, 7.25], [-3.53, -0.0, 9.04], [-1.77, 1.02, 10.82], [-3.53, 2.04, 11.34], [-1.76, 1.02, 12.97], [-3.53, 2.04, 13.49], [-3.53, 0.0, 15.29], [-3.53, 2.04, 17.08], [-1.76, 1.02, 17.6], [-3.53, 2.04, 19.26], [-1.76, 1.02, 19.71], [-3.5, -0.02, 21.56], [-1.76, 1.14, 23.28], [-3.53, 2.03, 23.8], [-0.0, 2.04, 6.68], [-3.53, -2.04, 7.25], [-0.0, -0.0, 9.04], [-3.53, -2.04, 10.82], [-0.0, 2.04, 11.34], [-3.53, -2.04, 12.97], [-0.0, 2.04, 13.49], [0.0, 0.0, 15.29], [-0.0, 2.04, 17.08], [-3.53, -2.04, 17.6], [-5.29, -1.02, 19.26], [-3.53, -2.03, 19.71], [-0.03, -0.02, 21.56], [-3.64, -2.1, 23.28], [-5.29, -1.02, 23.82], [-1.77, -1.02, 6.68], [-0.0, 4.07, 7.25], [-1.77, 3.05, 9.04], [-0.0, 4.07, 10.82], [-1.77, -1.02, 11.34], [-0.0, 4.07, 12.97], [-1.76, 5.09, 13.49], [-1.76, 3.05, 15.29], [-1.76, 5.09, 17.08], [-0.0, 4.07, 17.6], [-1.76, -1.02, 19.25], [-0.0, 4.08, 19.71], [-1.76, 3.09, 21.56], [-5.18, 0.95, 23.28], [-1.77, 5.09, 24.01], [-3.52, 1.99, 47.08], [-3.52, -0.99, 47.08], [-0.94, 0.5, 47.08], [-1.79, -1.02, 46.79], [-1.79, 2.01, 46.79], [-4.4, 0.49, 46.79], [-4.42, 3.55, 46.83], [-1.77, 2.03, 44.91], [-1.77, 5.07, 44.91], [-4.42, 3.55, 44.82], [-4.43, 0.5, 44.91], [-0.02, 5.08, 44.27], [-0.02, 2.03, 44.27], [-2.66, 0.5, 44.25], [-2.66, 3.55, 44.27], [-0.01, 2.03, 42.37], [-0.01, 5.08, 42.37], [-2.66, 3.56, 42.37], [-2.66, 0.5, 42.37], [-3.54, 2.03, 41.74], [-3.54, -1.03, 41.74], [-0.89, 0.5, 41.74], [-0.89, 3.56, 41.74], [-3.54, -1.03, 39.85], [-3.54, 2.03, 39.85], [-0.89, 3.56, 39.85], [-0.89, 0.5, 39.85], [-1.78, 2.03, 39.22], [-1.78, 5.08, 39.22], [-4.42, 3.56, 39.22], [-4.42, 0.5, 39.22], [-1.78, 5.08, 37.34], [-1.78, 2.03, 37.34], [-4.42, 0.5, 37.34], [-4.42, 3.56, 37.34], [-0.01, 2.03, 36.7], [-0.01, 5.08, 36.7], [-2.66, 3.56, 36.7], [-2.66, 0.5, 36.7], [-0.01, 5.08, 34.82], [-0.01, 2.03, 34.82], [-2.66, 0.5, 34.82], [-2.66, 3.56, 34.82], [-3.54, -1.03, 34.19], [-3.54, 2.03, 34.19], [-0.89, 3.56, 34.19], [-0.89, 0.5, 34.19], [-3.54, 2.03, 32.3], [-3.54, -1.03, 32.3], [-0.89, 0.5, 32.3], [-0.89, 3.56, 32.3], [-1.78, 5.08, 31.67], [-1.78, 2.03, 31.67], [-4.42, 0.5, 31.67], [-4.42, 3.56, 31.67], [-1.76, 2.02, 29.77], [-1.78, 5.08, 29.81], [-4.43, -2.54, 29.77], [-4.43, 0.49, 29.77], [-0.02, 5.08, 29.21], [-0.01, 2.03, 29.03], [-2.65, 0.49, 29.21], [-2.65, 3.56, 29.21], [-0.01, 2.03, 26.97], [-5.23, 2.03, 27.34], [-2.69, 3.49, 27.34], [-2.7, 0.56, 27.34], [-3.54, 2.03, 26.8], [-3.42, -1.04, 26.59], [-0.96, 0.41, 26.59], [-0.94, 3.66, 26.59], [-1.77, 5.08, 25.68]], "relaxed_positions_A": [[-3.53, 2.04, 6.68], [-1.77, 1.02, 7.25], [-3.53, -0.0, 9.04], [-1.77, 1.02, 10.82], [-3.53, 2.04, 11.34], [-1.76, 1.02, 12.97], [-3.53, 2.04, 13.49], [-3.53, 0.0, 15.29], [-3.53, 2.04, 17.08], [-1.76, 1.02, 17.6], [-3.53, 2.04, 19.24], [-1.76, 1.02, 19.75], [-3.51, -0.02, 21.55], [-1.76, 1.13, 23.33], [-3.53, 2.04, 23.74], [-0.0, 2.04, 6.68], [-3.53, -2.04, 7.25], [-0.0, -0.0, 9.04], [-3.53, -2.04, 10.82], [-0.0, 2.04, 11.34], [-3.53, -2.04, 12.97], [0.0, 2.04, 13.49], [0.0, 0.0, 15.29], [0.0, 2.04, 17.08], [-3.53, -2.04, 17.6], [-5.29, -1.02, 19.24], [-3.53, -2.04, 19.75], [-0.03, -0.01, 21.55], [-3.63, -2.09, 23.33], [-5.29, -1.02, 23.8], [-1.77, -1.02, 6.68], [-0.0, 4.07, 7.25], [-1.77, 3.05, 9.04], [-0.0, 4.07, 10.82], [-1.77, -1.02, 11.34], [0.0, 4.07, 12.97], [-1.76, 5.09, 13.49], [-1.76, 3.05, 15.29], [-1.76, 5.09, 17.08], [0.0, 4.07, 17.6], [-1.76, -1.02, 19.23], [-0.0, 4.07, 19.75], [-1.76, 3.08, 21.55], [-5.2, 0.95, 23.33], [-1.77, 5.09, 23.97], [-3.52, 1.99, 47.05], [-3.52, -0.99, 47.05], [-0.94, 0.5, 47.05], [-1.78, -1.02, 46.76], [-1.78, 2.01, 46.76], [-4.4, 0.5, 46.75], [-4.42, 3.55, 46.8], [-1.77, 2.04, 44.88], [-1.77, 5.08, 44.88], [-4.42, 3.55, 44.79], [-4.43, 0.5, 44.88], [-0.01, 5.08, 44.24], [-0.01, 2.03, 44.23], [-2.66, 0.5, 44.22], [-2.65, 3.56, 44.23], [-0.01, 2.03, 42.34], [-0.01, 5.08, 42.34], [-2.65, 3.56, 42.34], [-2.65, 0.5, 42.34], [-3.54, 2.03, 41.71], [-3.54, -1.03, 41.71], [-0.89, 0.5, 41.71], [-0.89, 3.56, 41.71], [-3.54, -1.03, 39.82], [-3.54, 2.03, 39.82], [-0.89, 3.56, 39.82], [-0.89, 0.5, 39.82], [-1.77, 2.03, 39.19], [-1.77, 5.08, 39.19], [-4.42, 3.56, 39.19], [-4.42, 0.5, 39.19], [-1.77, 5.08, 37.3], [-1.77, 2.03, 37.3], [-4.42, 0.5, 37.3], [-4.42, 3.56, 37.3], [-0.01, 2.03, 36.67], [-0.01, 5.08, 36.67], [-2.65, 3.56, 36.67], [-2.65, 0.5, 36.67], [-0.01, 5.08, 34.79], [-0.01, 2.03, 34.79], [-2.65, 0.5, 34.79], [-2.65, 3.56, 34.79], [-3.54, -1.03, 34.15], [-3.54, 2.03, 34.15], [-0.89, 3.56, 34.15], [-0.89, 0.5, 34.15], [-3.54, 2.03, 32.27], [-3.54, -1.03, 32.27], [-0.89, 0.5, 32.27], [-0.89, 3.56, 32.27], [-1.77, 5.08, 31.64], [-1.77, 2.03, 31.64], [-4.42, 0.5, 31.64], [-4.42, 3.56, 31.64], [-1.76, 2.03, 29.74], [-1.77, 5.08, 29.77], [-4.42, -2.54, 29.74], [-4.43, 0.49, 29.74], [-0.02, 5.09, 29.16], [-0.01, 2.03, 28.99], [-2.65, 0.49, 29.16], [-2.65, 3.56, 29.16], [-0.01, 2.03, 26.97], [-5.21, 2.04, 27.3], [-2.69, 3.48, 27.3], [-2.7, 0.58, 27.3], [-3.54, 2.03, 26.7], [-3.43, -1.04, 26.54], [-0.95, 0.42, 26.54], [-0.93, 3.65, 26.54], [-1.77, 5.08, 25.68]], "largest_force_eV_per_A": 0.065}, "notes_on_the_results": {"warnings": ["The slab of SiC carries a field, by which its levels are put 0.61 eV higher at the interface than in its middle. The values are less sure for that.", "Alone, the slab of SiC has states deep in its gap, as a face that isn't fully reconstructed does. Its bare levels, the dipole and the work may therefore be far from a real surface's, and so may the line-up where the crystals hardly bond.", "The joined cell has rearranged, moving an atom of Si in SiC by 2.0 Å, and another search could end elsewhere.", "Alone, the slab of SiC has rearranged, moving an atom of Si by 2.0 Å, much as in the joined cell. Its bare levels are that slab's, and the work is measured against it."]}, "run_times": ["structure search with the learned potential PET-MAD and D3 (117 atoms): 342 s on 16 vCPUs (AMD EPYC).", "r²SCAN+rVV10 potentials and edges of a bulk crystal in our DFT code, 2 runs (2 to 10 atoms): 6 to 7 s each on 16 vCPUs (Intel Xeon).", "HSE06 band edges of a bulk crystal in our DFT code, 2 runs (2 to 10 atoms): 8 to 10 s each on 16 vCPUs (AMD EPYC, Intel Xeon).", "r²SCAN+rVV10 relaxation of a slab in our DFT code, 5 runs (45 to 117 atoms): 39 to 253 s each on 16 vCPUs (AMD EPYC, Intel Xeon).", "r²SCAN+rVV10 single point of a slab in our DFT code, 5 runs (45 to 117 atoms): 19 to 140 s each on 16 vCPUs (AMD EPYC, Intel Xeon)."]}